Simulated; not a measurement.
{"formula": "Li3US4", "space_group": "P2/c", "property": "orbital make-up of the electronic states", "method": {"name": "r²SCAN, with Löwdin's projections of the states", "program": "our DFT code", "known_error": "In our tests on 61 crystals, our DFT code and VASP agreed within 0.05 eV on a centre and 1 point on a share nine times in ten, but another choice of orbitals often changes a share by 10 to 60% of itself, and typically moves a centre by 0.1 eV, or by 0.3 for an early metal's d and 0.7 for a metal's p."}, "notes": ["Our DFT code projects the states on free atoms' orbitals, made orthogonal by Löwdin's method, and our own script averages over energy, so counts and shares are approximate.", "A shell's centre is the mean energy of the middle 80% of its filled states, over all its element's atoms, and its marks are the means around their 10% and 90% points. Its count includes its share of the bonds, so a formally empty shell has one too.", "Energies are from the valence-band top, and states are counted down to −12 eV, or −17 for U 6d and S 3p. A shell may have gaps between its marks, so its centre is a mean and needn't be a level. Weight in a distant band can pull a mark far out, and the centre too.", "In reality the 5f states of U are much changed by spin–orbit coupling and by correlation, which are left out, so their figures are only a rough guide.", "The shares of the highest filled and the lowest empty state are means over any states that are degenerate with them. Those within 0.3 eV can differ, since a flatter band nearby can outweigh that state.", "The rest of the states lies in shells that aren't named, such as most elements' outer s, or in no orbital, as between the atoms. Most metals' empty p shells aren't projected on, so their neighbours' counts and shares take in part of that weight.", "The d shell of U is wide enough to take in part of the neighbours' states, so its weight in the filled states can be too high.", "The remaining notes are on the crystal's structure and ground state.", "A partly filled 5f shell has several states in r²SCAN, and a calculation can end in one that is up to 0.1 eV per atom above the lowest, with another gap and another ranking of the magnetic orders.", "The ground state's moments on uranium are the spins alone, without the orbital moments that spin–orbit coupling brings. The real moments on uranium, and their order, may be quite different, or they may vanish.", "r²SCAN puts the filled 5f levels of uranium too high and the empty ones too low, so the real gap may be much wider than r²SCAN's.", "With spin–orbit coupling a gap in r²SCAN is usually too narrow, so it needn't be nearer the real one than the gap without.", "r²SCAN can choose the wrong magnetic order, or give one to a crystal that really has none."], "values": {"filled_shells": {"U 6d": {"electrons_per_atom": 2.7, "centre_eV": null, "lower_mark_eV": null, "upper_mark_eV": -1.6}, "U 5f": {"electrons_per_atom": 2.8, "centre_eV": -0.91, "lower_mark_eV": -2.4, "upper_mark_eV": 0.0}, "S 3p": {"electrons_per_atom": 4.7, "centre_eV": -1.98, "lower_mark_eV": -3.4, "upper_mark_eV": -0.8}}, "shares_within_0.3_eV_of_the_valence_band_top_percent": {"U 5f": 98, "S 3p": 2}, "shares_within_0.3_eV_of_the_conduction_band_bottom_percent": {"U 5f": 81, "S 3p": 12, "U 6d": 4, "the rest": 4}, "shares_of_the_highest_filled_state_percent": {"U 5f": 96, "S 3p": 3}, "shares_of_the_lowest_empty_state_percent": {"U 5f": 83, "S 3p": 8, "U 6d": 5, "the rest": 4}}, "structure": {"cell": {"a": 6.484, "b": 7.569, "c": 6.649, "beta": 110.38}, "sites": [["Li", "2e", 0, 0.1029, 0.25], ["Li", "2e", 0, 0.6433, 0.25], ["Li", "2f", 0.5, 0.884, 0.25], ["U", "2f", 0.5, 0.356, 0.25], ["S", "4g", 0.2472, 0.1267, 0.0106], ["S", "4g", 0.261, 0.3866, 0.4995]], "relaxed_in": "r²SCAN", "starting_structure": "a guess, made by putting other elements into another crystal's structure, and relaxing or resizing it with learned potentials"}, "ground_state": {"method": "r²SCAN", "program": "our DFT code", "energy_above_hull_meV_per_atom": 0, "magnetic_order": "antiferromagnetic"}, "notes_on_the_results": {"notes": ["Part of U 6d lies far down, among the s bands, which pull its lower mark down to −12.0 eV, and can pull its centre too, which comes out at −4.42 eV, so neither is given as a value."]}, "run_times": {"this_property": ["Our DFT code, r²SCAN single point with density of states (32 atoms, 36 k-points, 324-point k-mesh for the density of states, spin-polarised): 4.3 min on 16 vCPUs (Intel Xeon)."]}}